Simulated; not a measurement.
{"series": "Ordered monolayers: R–OH → RO* + H*; bare GaN(10-10); 4.06 molecules per nm²", "what_changes": "the tail", "about": "These values are gathered from the members' own records, and the series may have further members that aren't given here. A pair of members is compared in the methods that have both. The methods disagree on it if two put it in opposite orders, each by more than any stated margin, and it's otherwise too close to tell if one is within that margin. Signs are counted likewise. A percentage is null where the mean size is within the margin. Agreement between methods doesn't show that they're right.", "quantities": [{"quantity": "the energy of the equation, per molecule, in eV", "methods_and_checks": ["Plane-wave PAW DFT in VASP 6.6.1, at 0 K with no vibrations. rev-vdW-DF2 relaxed the structures, and r²SCAN+rVV10, optB88-vdW and BEEF-vdW are single points on those. These calculations missed our marks against measured monolayers, as their changes of work function are off by 69 to 87%, mostly too negative, and their energies are unchecked. A second, harder search of 55 random layers found a packing over 0.1 eV lower for 3 of them, by up to 0.3 eV (16%). It moved their changes of work function, which depend strongly on the packing, by about 0.14 eV (12%) on average, and by up to 1.6 eV."], "members": [{"member": "R = butyl", "rev-vdW-DF2": -2.68, "r²SCAN+rVV10": -2.9, "optB88-vdW": -2.9, "BEEF-vdW": -2.41}, {"member": "R = phenyl", "rev-vdW-DF2": -2.85, "r²SCAN+rVV10": -3.14, "optB88-vdW": -3.06, "BEEF-vdW": -2.44}, {"member": "R = octyl", "rev-vdW-DF2": -3.01, "r²SCAN+rVV10": -3.22, "optB88-vdW": -3.37, "BEEF-vdW": -2.72}, {"member": "R = octadecyl", "rev-vdW-DF2": -3.9, "r²SCAN+rVV10": -4.12, "optB88-vdW": -4.61, "BEEF-vdW": -3.4}], "agreement": {"margin": 0.1, "all methods": {"on_each_member's_sign": {"agree": 4, "disagree": 0}, "on_each_pair's_order": {"agree": 4, "disagree": 0, "too_close_to_tell": 2}}, "r²SCAN+rVV10 against rev-vdW-DF2": {"on_each_member's_sign": {"agree": 4, "disagree": 0}, "on_each_pair's_order": {"agree": 5, "disagree": 0, "too_close_to_tell": 1}, "mean_difference": -0.235, "mean_absolute_difference_as_percent_of_the_mean_size": 7.6, "mean_absolute_difference_in_changes_between_members_as_percent_of_their_mean_size": 6.3}, "optB88-vdW against rev-vdW-DF2": {"on_each_member's_sign": {"agree": 4, "disagree": 0}, "on_each_pair's_order": {"agree": 6, "disagree": 0}, "mean_difference": -0.375, "mean_absolute_difference_as_percent_of_the_mean_size": 12.1, "mean_absolute_difference_in_changes_between_members_as_percent_of_their_mean_size": 42.9}, "BEEF-vdW against rev-vdW-DF2": {"on_each_member's_sign": {"agree": 4, "disagree": 0}, "on_each_pair's_order": {"agree": 5, "disagree": 0, "too_close_to_tell": 1}, "mean_difference": 0.367, "mean_absolute_difference_as_percent_of_the_mean_size": 11.8, "mean_absolute_difference_in_changes_between_members_as_percent_of_their_mean_size": 21.2}}}, {"quantity": "the change of work function, in eV", "methods_and_checks": ["Plane-wave PAW DFT in VASP 6.6.1, at 0 K with no vibrations. rev-vdW-DF2 relaxed the structures, and r²SCAN+rVV10, optB88-vdW and BEEF-vdW are single points on those. These calculations missed our marks against measured monolayers, as their changes of work function are off by 69 to 87%, mostly too negative, and their energies are unchecked. A second, harder search of 55 random layers found a packing over 0.1 eV lower for 3 of them, by up to 0.3 eV (16%). It moved their changes of work function, which depend strongly on the packing, by about 0.14 eV (12%) on average, and by up to 1.6 eV."], "members": [{"member": "R = butyl", "rev-vdW-DF2": -0.37, "r²SCAN+rVV10": -0.29, "optB88-vdW": -0.36, "BEEF-vdW": -0.24}, {"member": "R = phenyl", "rev-vdW-DF2": -0.41, "r²SCAN+rVV10": -0.35, "optB88-vdW": -0.4, "BEEF-vdW": -0.27}, {"member": "R = octyl", "rev-vdW-DF2": -0.33, "r²SCAN+rVV10": -0.25, "optB88-vdW": -0.32, "BEEF-vdW": -0.19}, {"member": "R = octadecyl", "rev-vdW-DF2": -0.36, "r²SCAN+rVV10": -0.28, "optB88-vdW": -0.35, "BEEF-vdW": -0.22}], "agreement": {"margin": 0.3, "all methods": {"on_each_member's_sign": {"agree": 0, "disagree": 0, "too_close_to_tell": 4}, "on_each_pair's_order": {"agree": 0, "disagree": 0, "too_close_to_tell": 6}}, "r²SCAN+rVV10 against rev-vdW-DF2": {"on_each_member's_sign": {"agree": 1, "disagree": 0, "too_close_to_tell": 3}, "on_each_pair's_order": {"agree": 0, "disagree": 0, "too_close_to_tell": 6}, "mean_difference": 0.075, "mean_absolute_difference_as_percent_of_the_mean_size": 20.4, "mean_absolute_difference_in_changes_between_members_as_percent_of_their_mean_size": null}, "optB88-vdW against rev-vdW-DF2": {"on_each_member's_sign": {"agree": 4, "disagree": 0}, "on_each_pair's_order": {"agree": 0, "disagree": 0, "too_close_to_tell": 6}, "mean_difference": 0.01, "mean_absolute_difference_as_percent_of_the_mean_size": 2.7, "mean_absolute_difference_in_changes_between_members_as_percent_of_their_mean_size": null}, "BEEF-vdW against rev-vdW-DF2": {"on_each_member's_sign": {"agree": 0, "disagree": 0, "too_close_to_tell": 4}, "on_each_pair's_order": {"agree": 0, "disagree": 0, "too_close_to_tell": 6}, "mean_difference": 0.137, "mean_absolute_difference_as_percent_of_the_mean_size": 37.4, "mean_absolute_difference_in_changes_between_members_as_percent_of_their_mean_size": null}}}]}